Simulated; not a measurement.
{"series": "Adsorption of the hydrides of group 16 on bare CoSi₂(111), ending in a Si–Co–Si trilayer", "what_changes": "the element", "about": "These values are gathered from the members' own records, and the series may have further members that aren't given here. A pair of members is compared in the methods that have both. The methods disagree on it if two put it in opposite orders, each by more than any stated margin, and it's otherwise too close to tell if one is within that margin. Signs are counted likewise. A percentage is null where the mean size is within the margin. Agreement between methods doesn't show that they're right.", "quantities": [{"quantity": "adsorption energy, in eV", "methods_and_checks": ["Plane-wave PAW DFT, with one adsorbate in a periodic slab's cell. A learned potential proposed the poses, r²SCAN+rVV10 relaxed the best, and the other functionals took its lowest structure, which they relaxed again on metals and left as it was elsewhere, so another form may be lower in them. Each value is for the lowest structure found in which the adsorbate stays whole, counted from the clean slab and the free adsorbate, and is negative for binding. A member that reacted in every start, or in effect in its lowest structure, is missing. Reactions weren't searched for and no barrier was calculated, so a member with no remark on a lower product may be only metastable too. Members can also differ in their cell, as each one's coverage shows, and unlike surfaces in their slab's thickness and in how fully they're ended."], "members": [{"member": "H2O", "note": "0.9 per nm²; O bonded to the surface's Si at 1.99 Å; its class is unchecked against measurements", "r²SCAN+rVV10": -0.53, "rev-vdW-DF2": -0.36, "vdW-DF2": -0.16, "RPBE": -0.06}, {"member": "H2S", "note": "0.9 per nm²; S bonded to the surface's Co at 2.24 Å; the search also met a lower product of a reaction, at -2.07 eV in r²SCAN+rVV10; its class is unchecked against measurements", "r²SCAN+rVV10": -0.83, "rev-vdW-DF2": -0.67, "vdW-DF2": -0.13, "RPBE": -0.19}, {"member": "H2Se", "note": "0.9 per nm²; Se bonded to the surface's Co at 2.38 Å; the search also met a lower product of a reaction, at -2.26 eV in r²SCAN+rVV10; its class is unchecked against measurements", "r²SCAN+rVV10": -0.9, "rev-vdW-DF2": -0.74, "vdW-DF2": -0.2, "RPBE": -0.25}], "agreement": {"margin": 0.05, "all methods": {"on_each_member's_sign": {"agree": 3, "disagree": 0}, "on_each_pair's_order": {"agree": 1, "disagree": 0, "too_close_to_tell": 2}}, "rev-vdW-DF2 against r²SCAN+rVV10": {"on_each_member's_sign": {"agree": 3, "disagree": 0}, "on_each_pair's_order": {"agree": 3, "disagree": 0}, "mean_difference": 0.163, "mean_absolute_difference_as_percent_of_the_mean_size": 21.7, "mean_absolute_difference_in_changes_between_members_as_percent_of_their_mean_size": 2.7}, "vdW-DF2 against r²SCAN+rVV10": {"on_each_member's_sign": {"agree": 3, "disagree": 0}, "on_each_pair's_order": {"agree": 1, "disagree": 0, "too_close_to_tell": 2}, "mean_difference": 0.59, "mean_absolute_difference_as_percent_of_the_mean_size": 78.3, "mean_absolute_difference_in_changes_between_members_as_percent_of_their_mean_size": 89.2}, "RPBE against r²SCAN+rVV10": {"on_each_member's_sign": {"agree": 3, "disagree": 0}, "on_each_pair's_order": {"agree": 3, "disagree": 0}, "mean_difference": 0.587, "mean_absolute_difference_as_percent_of_the_mean_size": 77.9, "mean_absolute_difference_in_changes_between_members_as_percent_of_their_mean_size": 48.6}}}]}